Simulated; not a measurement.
{"title": "Ordered monolayers of R–NH₂ (R = butyl) on bare Ag(111)", "method": "Plane-wave PAW DFT in VASP 6.6.1, at 0 K with no vibrations. rev-vdW-DF2 relaxed the structures, and r²SCAN+rVV10, optB88-vdW and BEEF-vdW are single points on those. The three vdW-DFs use VASP's recommended PAW datasets at 500 eV, and r²SCAN+rVV10 harder ones at 600 eV. The single points have real-space projectors, a dipole correction and on a metal a finer mesh of k-points than the relaxations. Smearing is Gaussian, of 0.15 eV on a metal and otherwise 0.03, and energies are extrapolated to none. At each density, rigid molecules with extended chains were packed from random starts, the learned potential PET-MAD-S with D3 relaxed and varied the best of those, and DFT relaxed the lowest few. The free molecule is the lowest of up to four conformers, with its chain extended.", "known_errors": "This kind of calculation missed our marks against measured monolayers, each of which was compared at its measured density, or else at the one with the lowest energy per molecule. For 33 layers the change of work function was off by 0.5 to 0.6 eV (69 to 87%, by the functional), mostly too negative, which is about as poor as guessing one value. Only 8 of those were measured from a clean face, and there rev-vdW-DF2 was off by 0.4 eV (56%). The tilts of 22 were off by 23° (109%), mostly too large. The thicknesses of 13 were off by 18%, and the densities of 18 by 19%, both mostly too small. The energies are unchecked. A second, harder search of 55 random layers found a packing over 0.1 eV lower for 3 of them, by up to 0.3 eV (16%). It moved their changes of work function, which depend strongly on the packing, by about 0.14 eV (12%) on average, and by up to 1.6 eV. Finer k-points moved 16 layers' energies by at most 0.02 eV (0.3% on average). The layer is a perfect crystal with at most three molecules in its cell, on a flat face. So small a cell can space the heads unevenly, which overstates a layer's crowding. A real layer has disordered chains, domains and pinholes, and may rebuild the face, as thiolates do on Cu, Ag and Au by binding adatoms. The search started from the stated form of the head, with acidic protons free to move, so another form may be lower. No barrier to forming the layer, or to its falling apart, was calculated. The energies leave out the entropy that a gas loses on binding, and any solvent, so they don't by themselves say which density forms. ", "face": {"name": "bare Ag(111)", "made": "The slab was cut from the bulk crystal, with 4 atomic layers. The lowest 2 are held at the bulk's places. It keeps the lattice constants of r²SCAN+rVV10, and was relaxed again in each layer's own cell."}, "molecule": {"formula": "C₄H₁₁N", "smiles": "NCCCC", "R": "butyl"}, "equation": "R–NH₂ → RNH₂*", "notation": "* marks what is on the face, and a negative energy is downhill from the clean face and the gas. A tilt is from the face's normal, and the thickness runs from the clean face's highest atom to each molecule's highest, both other than H, and is averaged over the cell's molecules. The change of work function is that of the vacuum level over the face, against that under the slab.", "layers": [{"molecules_per_nm²": 5.56, "area_per_molecule_Å²": 18.0, "molecules_in_the_cell": 2, "k_points": "6×9", "energy_of_the_equation_per_molecule_eV": {"rev-vdW-DF2": -0.81, "r²SCAN+rVV10": -0.89, "optB88-vdW": -0.99, "BEEF-vdW": -0.55}, "energy_per_area_in_rev-vdW-DF2_eV_per_nm²": -4.5, "change_of_work_function_eV": {"rev-vdW-DF2": -1.84, "r²SCAN+rVV10": -1.83, "optB88-vdW": -1.84, "BEEF-vdW": -1.73}, "work_function_of_the_clean_slab_eV": {"rev-vdW-DF2": 4.77, "r²SCAN+rVV10": 4.53, "optB88-vdW": 4.79, "BEEF-vdW": 4.65}, "tilt_of_each_tail_degrees": [24, 6], "thickness_Å": 7.5, "gauche_bonds_within_the_cell's_tails": 0, "each_molecule's_bonds_to_the_face_Å": ["N–Ag 2.41", "none"], "packings_relaxed_with_the_potential": 80, "DFT's_other_packings_above_it_eV_per_molecule": [0.04, 0.06], "notes_on_the_results": {"doubts": ["Not every molecule has a bond to the face, going by distances."]}}, {"molecules_per_nm²": 4.63, "area_per_molecule_Å²": 21.6, "molecules_in_the_cell": 1, "k_points": "10×10", "energy_of_the_equation_per_molecule_eV": {"rev-vdW-DF2": -0.7, "r²SCAN+rVV10": -0.78, "optB88-vdW": -0.86, "BEEF-vdW": -0.44}, "energy_per_area_in_rev-vdW-DF2_eV_per_nm²": -3.2, "change_of_work_function_eV": {"rev-vdW-DF2": -2.36, "r²SCAN+rVV10": -2.39, "optB88-vdW": -2.36, "BEEF-vdW": -2.25}, "work_function_of_the_clean_slab_eV": {"rev-vdW-DF2": 4.77, "r²SCAN+rVV10": 4.53, "optB88-vdW": 4.78, "BEEF-vdW": 4.64}, "tilt_of_each_tail_degrees": [31], "thickness_Å": 6.8, "gauche_bonds_within_the_cell's_tails": 0, "each_molecule's_bonds_to_the_face_Å": ["N–Ag 2.49"], "packings_relaxed_with_the_potential": 52, "DFT's_other_packings_above_it_eV_per_molecule": [0.0, 0.07]}, {"molecules_per_nm²": 3.97, "area_per_molecule_Å²": 25.2, "molecules_in_the_cell": 2, "k_points": "4×9", "energy_of_the_equation_per_molecule_eV": {"rev-vdW-DF2": -0.82, "r²SCAN+rVV10": -0.91, "optB88-vdW": -0.98, "BEEF-vdW": -0.53}, "energy_per_area_in_rev-vdW-DF2_eV_per_nm²": -3.2, "change_of_work_function_eV": {"rev-vdW-DF2": -1.57, "r²SCAN+rVV10": -1.56, "optB88-vdW": -1.56, "BEEF-vdW": -1.47}, "work_function_of_the_clean_slab_eV": {"rev-vdW-DF2": 4.8, "r²SCAN+rVV10": 4.55, "optB88-vdW": 4.81, "BEEF-vdW": 4.67}, "tilt_of_each_tail_degrees": [76, 51], "thickness_Å": 5.5, "gauche_bonds_within_the_cell's_tails": 0, "each_molecule's_bonds_to_the_face_Å": ["N–Ag 2.38", "none"], "packings_relaxed_with_the_potential": 80, "DFT's_other_packings_above_it_eV_per_molecule": [0.06, 0.1], "notes_on_the_results": {"doubts": ["Not every molecule has a bond to the face, going by distances."]}}], "between_the_densities": {"molecules_per_nm²_with_the_lowest_energy_per_molecule": {"rev-vdW-DF2": 3.97, "r²SCAN+rVV10": 3.97, "optB88-vdW": 5.56, "BEEF-vdW": 5.56}, "one_density_is_within_0.05_eV_of_the_lowest_in_every_method": true, "energy_of_each_added_molecule_eV": {"from 3.97 to 4.63 per nm²": {"rev-vdW-DF2": 0.0, "r²SCAN+rVV10": 0.0, "optB88-vdW": -0.2, "BEEF-vdW": 0.1}, "from 4.63 to 5.56 per nm²": {"rev-vdW-DF2": -1.4, "r²SCAN+rVV10": -1.5, "optB88-vdW": -1.6, "BEEF-vdW": -1.1}}, "note": "An added molecule's energy is a small difference between two layers, which magnifies their errors several times."}, "structure_of_one_layer": {"molecules_per_nm²": 4.63, "cell_Å": [[-4.324, 2.496, 0.0], [0.0, -4.993, 0.0], [0.0, 0.0, 36.0]], "atoms_Å": ["Ag -1.44 -0.83 1.00 held", "Ag 0.00 -1.66 3.35 held", "Ag -2.87 -0.01 5.73", "Ag -1.46 -0.83 8.15", "Ag -2.88 1.66 1.00 held", "Ag -1.44 0.83 3.35 held", "Ag -0.02 -0.01 5.73", "Ag -2.89 1.67 8.06", "Ag 0.00 -3.33 1.00 held", "Ag -2.88 -1.66 3.35 held", "Ag -1.44 -2.48 5.73", "Ag -0.01 -3.33 8.06", "N -1.27 -0.87 10.63", "C -2.28 -0.15 11.40", "C -2.09 -0.13 12.92", "C -0.81 0.56 13.38", "C -0.65 0.57 14.90", "H -1.24 -1.87 10.85", "H -0.33 -0.49 10.74", "H -3.26 -0.58 11.14", "H -2.30 0.89 11.01", "H -2.96 0.39 13.38", "H -2.12 -1.17 13.31", "H -0.79 1.59 12.99", "H 0.06 0.05 12.92", "H -1.49 1.10 15.38", "H -0.63 -0.45 15.30", "H 0.28 1.08 15.20"]}, "run_times": ["rev-vdW-DF2 relaxation of a molecule in VASP, with the learned potential PET-MAD-S choosing the steps, 2 runs (16 atoms): 189 to 276 s each on 32 vCPUs (AMD EPYC).", "single points of a molecule in VASP, in rev-vdW-DF2, optB88-vdW, BEEF-vdW (16 atoms): 224 s on 32 vCPUs (AMD EPYC).", "single points of a molecule in VASP, in r²SCAN+rVV10 (16 atoms): 197 s on 32 vCPUs (Intel Xeon).", "search over packings with the learned potential PET-MAD-S and D3, 2 runs (52 to 60 atoms): 229 to 258 s each on 32 vCPUs (AMD EPYC, Intel Xeon).", "rev-vdW-DF2 relaxation in VASP, with the learned potential PET-MAD-S choosing the steps, 6 runs (52 to 60 atoms): 706 to 2,847 s each on 32 vCPUs (AMD EPYC, Intel Xeon).", "rev-vdW-DF2 relaxation in VASP, with the learned potential PET-MAD-S choosing the steps, 10 runs (12 to 28 atoms): 216 to 1,319 s each on 16 vCPUs (AMD EPYC, Intel Xeon).", "single points in VASP, in rev-vdW-DF2, optB88-vdW, BEEF-vdW, 3 runs (52 to 60 atoms): 1,764 to 1,927 s each on 32 vCPUs (AMD EPYC).", "single points in VASP, in r²SCAN+rVV10, 6 runs (12 to 60 atoms): 1,619 to 3,436 s each on 32 vCPUs (AMD EPYC).", "single points in VASP, in rev-vdW-DF2, with spin, 2 runs (52 to 60 atoms): 528 to 580 s each on 32 vCPUs (AMD EPYC).", "single points in VASP, in rev-vdW-DF2, optB88-vdW, BEEF-vdW, 5 runs (12 to 28 atoms): 1,194 to 2,401 s each on 16 vCPUs (AMD EPYC, Intel Xeon).", "search over packings with the learned potential PET-MAD-S and D3 (28 atoms): 160 s on 16 vCPUs (AMD EPYC).", "single points in VASP, in rev-vdW-DF2, with spin (28 atoms): 506 s on 16 vCPUs (AMD EPYC)."]}